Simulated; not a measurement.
{"subject": "Diffusion of S in place of Si, with one Si vacancy, along the (110) twin boundary of NiSi (MnP type)", "series": ["Vacancies, alone or with a guest, diffusing along the (110) twin boundary of NiSi (MnP type), in which the moving element changes", "Diffusion of S in place of Si, with one Si vacancy, along grain boundaries of NiSi (MnP type), in which the boundary changes"], "method": "Plane-wave PAW r²SCAN, at a cutoff of 480 eV, with no spin–orbit coupling, zero-point energy, tunnelling or entropy. The periodic cell has 144 sites and one defect, 8.3 Å from its images. Its size is fixed, as are the atoms at its second boundary, 12.5 Å away. The perfect crystal's cell has 96 sites, and meshes that are about as dense. A learned potential proposed the defect's forms and the hops between them, some of several atoms at once, within about 4.5 Å of the boundary. An optimiser of ours then relaxed on r²SCAN's forces the forms that might be lowest, and the forms and saddles of the lowest routes, aiming at 0.03 eV/Å, on 6 k-points and with a Gaussian smearing of 0.25 eV. Those runs had no spin. It passed by those of the host's hops that the potential, corrected by the case's DFT results, put about 0.3 eV or more under their route's top. Hops in which atoms pass from site to site in a ring round the cell, or that take an antisite about half its width from the rest of the defect, were left out. Each relaxed hop was traced from end to end, in steps that move no atom by more than about 1 Å, so a short one may have no points but its ends and its top. No frequencies were calculated. Each energy is a single point on 36 k-points, with a search for lower electronic states, extrapolated from a smearing of 0.15 eV. There the program solves a few k-points and interpolates to the rest, and the search's trials take a coarser mesh. The other methods are such single points on r²SCAN's deciding structures, on 36 k-points, scaled to their own volume of NiSi: PBEsol (360 eV, lengths × 0.9978) and RPBE (360 eV, lengths × 1.0162). Lengths, charges and moments are r²SCAN's. A route is a chain of hops that carries S on without end, at least partly along the named direction, and its migration barrier is its highest point over that defect's lowest form. A guest and its vacancy or extra atom travel together, within about half the cell's width, so routes on which they part are left out. Of the host's atoms only Si was sent from site to site, so forms and routes with antisites weren't sought, though any that turned up count. They could raise or lower the barrier. Each migration barrier counts from the lowest state in its own cell, so where the boundary binds the mover it can have a higher one than the crystal and still carry more.", "known_errors": "In random cases without a gap, a second search, twice as hard and on another potential, changed the easiest direction's value by 0.03 eV on average (2% of the mean value), and by over 0.1 eV in 4 of 32, and the other direction's by 0.02 eV on average (1% of the mean value), and by over 0.1 eV in 3 of 32. In tests, mostly of metals' grain boundaries, a new search in a cell of about twice the area changed the easiest direction's value by 0.15 eV on average (8% of the mean value), and by over 0.1 eV in 7 of 12, and the other direction's by 0.13 eV on average (6% of the mean value), and by over 0.1 eV in 3 of 11. One ordered boundary or interface at 0 K isn't a real one, which is more disordered and has many routes. ", "lab_check": "Too few measurements could be compared to pass or fail our migration barriers in conducting compounds. The mean error of r²SCAN was 1.56 eV for 3 loosely measured activation energies of guests in films of TiN (205% of their size, with all of ours too high). Such measurements disagree widely, and a film may have open gaps between its grains.", "clean_boundary": {"method": "r²SCAN", "crystal": "MnP type", "disorientation_deg": 66.63, "energy_J_m2": 0.647, "excess_volume_A": -0.05, "work_of_separation_J_m2": 3.24, "roomiest_hole_radius_A": 1.94, "roomiest_hole_radius_in_the_bulk_A": 1.93, "repeat_in_coincidence_cells": 1, "found_by": "A search of 999 trials on interatomic potentials, ranked by the learned PET-MAD, varied the grains' slide, the boundary's number of atoms and its repeat, at the crystal's composition. r²SCAN relaxed the lowest candidates, and this is the lowest of those that ended soundly, or the simplest that ties with it."}, "in_the_perfect_crystal": [{"defect": "S in place of Si, with one Si vacancy", "searched": {"PET-MAD": {"starts": 53, "forms": 25, "paths": 126}, "r²SCAN": {"forms": 3, "paths": 2, "further_tops_looked_at": 4}}, "forms": [{"form": "A", "S": {"neighbours_A": {"Ni": [2.22, 2.23, 2.25, 2.34, 2.4, 2.48], "Si": [2.67]}, "next_atom_beyond_those_A": 3.19, "Voronoi_volume_A3": 13.1, "from_the_nearest_Si_site_A": 0.14, "Bader_charge_e": -0.64}, "emptiest_Si_site_before_it_was_emptied": {"neighbours_A": {"Ni": [2.26, 2.31, 2.31, 2.36, 2.39, 2.39], "Si": [2.65, 2.65]}, "next_atom_beyond_those_A": 3.16, "Voronoi_volume_A3": 12.3}, "nearest_atom_to_that_site_now_A": 2.26, "S_to_that_A": 2.53, "over_the_lowest_form_eV": {"r²SCAN": 0.0}}, {"form": "B", "S": {"neighbours_A": {"Ni": [2.19, 2.27, 2.31, 2.31, 2.37, 2.37]}, "next_atom_beyond_those_A": 2.76, "Voronoi_volume_A3": 12.3, "from_the_nearest_Si_site_A": 0.09, "Bader_charge_e": -0.63}, "emptiest_Si_site_before_it_was_emptied": {"neighbours_A": {"Ni": [2.26, 2.31, 2.31, 2.36, 2.39, 2.39], "Si": [2.65, 2.65]}, "next_atom_beyond_those_A": 3.16, "Voronoi_volume_A3": 12.3}, "nearest_atom_to_that_site_now_A": 2.3, "S_to_that_A": 4.47, "over_the_lowest_form_eV": {"r²SCAN": 0.34}}], "main_hops": [{"hop": 1, "between_forms": ["A", "A"], "atoms_that_move_A": [["S", 2.41]], "S_at_the_top": {"neighbours_A": {"Ni": [2.09, 2.13]}, "next_atom_beyond_those_A": 2.4, "Voronoi_volume_A3": 14.6, "Bader_charge_e": -0.7}, "top_over_its_two_ends_eV": {"r²SCAN": [1.22, 1.22]}, "top_over_the_lowest_form_eV": {"r²SCAN": 1.22}}, {"hop": 2, "between_forms": ["A", "B"], "atoms_that_move_A": [["Si", 3.17]], "Si_at_the_top": {"neighbours_A": {"Ni": [2.17, 2.17, 2.18, 2.33], "Si": [2.31, 2.52]}, "next_atom_beyond_those_A": 2.87, "Voronoi_volume_A3": 13.1, "Bader_charge_e": 0.48}, "top_over_its_two_ends_eV": {"r²SCAN": [1.47, 1.13]}, "top_over_the_lowest_form_eV": {"r²SCAN": 1.47}}], "lowest_route_in_any_direction": {"hops_in_a_repeat": 6, "repeat_A": 3.35, "highest_hop": 2, "migration_barrier_eV": {"r²SCAN": 1.47, "PBEsol": 1.56, "RPBE": 1.37}}}], "at_the_boundary": [{"defect": "S in place of Si, with one Si vacancy", "searched": {"PET-MAD": {"starts": 146, "forms": 128, "paths": 616}, "r²SCAN": {"forms": 13, "paths": 7, "further_tops_looked_at": 9}}, "forms": [{"form": "A", "S": {"height_A": 0.88, "neighbours_A": {"Ni": [2.25, 2.25, 2.26, 2.26, 2.4], "Si": [2.68, 2.84]}, "next_atom_beyond_those_A": 3.2, "Voronoi_volume_A3": 13.8, "from_the_nearest_Si_site_A": 0.22, "Bader_charge_e": -0.64}, "emptiest_Si_site_before_it_was_emptied": {"height_A": 0.41, "neighbours_A": {"Ni": [2.31, 2.33, 2.35, 2.35, 2.44, 2.64, 2.64], "Si": [2.5, 2.6, 2.66]}, "next_atom_beyond_those_A": 3.26, "Voronoi_volume_A3": 11.8}, "nearest_atom_to_that_site_now_A": 2.31, "S_to_that_A": 2.31, "over_the_lowest_form_eV": {"r²SCAN": 0.0}}, {"form": "B", "S": {"height_A": 0.95, "neighbours_A": {"Ni": [2.2, 2.22, 2.28, 2.35, 2.37], "Si": [2.49, 2.7]}, "next_atom_beyond_those_A": 3.12, "Voronoi_volume_A3": 13.1, "from_the_nearest_Si_site_A": 0.17, "Bader_charge_e": -0.72}, "emptiest_Si_site_before_it_was_emptied": {"height_A": 0.41, "neighbours_A": {"Ni": [2.31, 2.33, 2.35, 2.35, 2.44, 2.64, 2.64], "Si": [2.5, 2.6, 2.66]}, "next_atom_beyond_those_A": 3.26, "Voronoi_volume_A3": 11.8}, "nearest_atom_to_that_site_now_A": 2.25, "S_to_that_A": 2.44, "over_the_lowest_form_eV": {"r²SCAN": 0.1}}, {"form": "C", "S": {"height_A": 0.96, "neighbours_A": {"Ni": [2.23, 2.26, 2.27, 2.28, 2.29]}, "next_atom_beyond_those_A": 2.56, "Voronoi_volume_A3": 12.4, "from_the_nearest_Si_site_A": 0.01, "Bader_charge_e": -0.7}, "emptiest_Si_site_before_it_was_emptied": {"height_A": 0.97, "neighbours_A": {"Ni": [2.28, 2.29, 2.29, 2.31, 2.33], "Si": [2.5, 2.54, 2.6]}, "next_atom_beyond_those_A": 3.17, "Voronoi_volume_A3": 12.1}, "nearest_atom_to_that_site_now_A": 2.08, "S_to_that_A": 4.55, "over_the_lowest_form_eV": {"r²SCAN": 0.35}}, {"form": "D", "S": {"height_A": 0.98, "neighbours_A": {"Ni": [2.26, 2.28, 2.28, 2.28, 2.3], "Si": [2.52, 2.6, 2.8]}, "next_atom_beyond_those_A": 3.2, "Voronoi_volume_A3": 12.2, "from_the_nearest_Si_site_A": 0.09, "Bader_charge_e": -0.72}, "emptiest_Si_site_before_it_was_emptied": {"height_A": 1.93, "neighbours_A": {"Ni": [2.28, 2.29, 2.3, 2.34, 2.36, 2.4], "Si": [2.59, 2.66]}, "next_atom_beyond_those_A": 3.16, "Voronoi_volume_A3": 12.0}, "nearest_atom_to_that_site_now_A": 2.24, "S_to_that_A": 5.36, "over_the_lowest_form_eV": {"r²SCAN": 0.72}}, {"form": "E", "S": {"height_A": 0.61, "neighbours_A": {"Ni": [2.15, 2.16], "Si": [2.17, 2.18]}, "next_atom_beyond_those_A": 2.54, "Voronoi_volume_A3": 13.3, "from_the_nearest_Si_site_A": 1.87, "Bader_charge_e": -1.29}, "emptiest_Si_site_before_it_was_emptied": {"height_A": 0.97, "neighbours_A": {"Ni": [2.28, 2.29, 2.29, 2.31, 2.33], "Si": [2.5, 2.54, 2.6]}, "next_atom_beyond_those_A": 3.17, "Voronoi_volume_A3": 12.1}, "nearest_atom_to_that_site_now_A": 1.22, "S_to_that_A": 2.3, "host_atoms_well_off_their_sites": 1, "over_the_lowest_form_eV": {"r²SCAN": 1.14}}, {"form": "F", "S": {"height_A": 0.72, "neighbours_A": {"Si": [2.2, 2.38, 2.55], "Ni": [2.25, 2.29, 2.32]}, "next_atom_beyond_those_A": 2.96, "Voronoi_volume_A3": 13.5, "from_the_nearest_Si_site_A": 1.54, "Bader_charge_e": -1.1}, "emptiest_Si_site_before_it_was_emptied": {"height_A": 0.97, "neighbours_A": {"Ni": [2.28, 2.29, 2.29, 2.31, 2.33], "Si": [2.5, 2.54, 2.6]}, "next_atom_beyond_those_A": 3.17, "Voronoi_volume_A3": 12.1}, "nearest_atom_to_that_site_now_A": 1.17, "S_to_that_A": 3.15, "host_atoms_well_off_their_sites": 1, "over_the_lowest_form_eV": {"r²SCAN": 1.62}}], "main_hops": [{"hop": 1, "between_forms": ["F", "E"], "atoms_that_move_A": [["S", 1.39]], "S_at_the_top": {"height_A": 0.34, "neighbours_A": {"Ni": [2.18, 2.36, 2.73, 2.75], "Si": [2.21, 2.42, 2.52, 2.57]}, "next_atom_beyond_those_A": 3.12, "Voronoi_volume_A3": 13.5, "Bader_charge_e": -1.11}, "top_over_its_two_ends_eV": {"r²SCAN": [0.13, 0.61]}, "top_over_the_lowest_form_eV": {"r²SCAN": 1.75}}, {"hop": 2, "between_forms": ["C", "D"], "atoms_that_move_A": [["Si", 3.15]], "Si_at_the_top": {"height_A": 1.64, "neighbours_A": {"Ni": [2.14, 2.16, 2.2, 2.3], "Si": [2.3, 2.49]}, "next_atom_beyond_those_A": 2.91, "Voronoi_volume_A3": 12.2, "Bader_charge_e": 0.49}, "top_over_its_two_ends_eV": {"r²SCAN": [1.56, 1.19]}, "top_over_the_lowest_form_eV": {"r²SCAN": 1.91}}], "lowest_route_along_[001]": {"hops_in_a_repeat": 20, "repeat_A": {"[001]": 5.57, "[1-10]": 6.11}, "highest_hop": 2, "migration_barrier_eV": {"r²SCAN": 1.91, "PBEsol": 1.84, "RPBE": 1.74}}, "lowest_route_along_[1-10]": {"hops_in_a_repeat": 20, "repeat_A": {"[001]": 5.57, "[1-10]": 6.11}, "highest_hop": 2, "migration_barrier_eV": {"r²SCAN": 1.91, "PBEsol": 1.84, "RPBE": 1.74}}}], "result": {"in the perfect crystal": {"migration_barrier_eV": {"r²SCAN": 1.47, "PBEsol": 1.56, "RPBE": 1.37}}, "along [001]": {"migration_barrier_eV": {"r²SCAN": 1.91, "PBEsol": 1.84, "RPBE": 1.74}}, "along [1-10]": {"migration_barrier_eV": {"r²SCAN": 1.91, "PBEsol": 1.84, "RPBE": 1.74}}, "segregation_energy_eV_negative_if_bound": {"r²SCAN": -0.91, "PBEsol": -0.92, "RPBE": -0.82}, "easiest_top_over_the_lowest_state_in_the_perfect_crystal_eV": {"r²SCAN": 1.0, "PBEsol": 0.92, "RPBE": 0.93}, "easiest_direction_less_the_perfect_crystal_eV": {"r²SCAN": 0.44, "PBEsol": 0.28, "RPBE": 0.38}, "agreement": "The methods agree on the sign. In r²SCAN, PBEsol and RPBE the migration barrier is higher along the boundary. They span 0.16 eV, or 36% of the largest.", "with_the_segregation_energy_counted": {"about": "That difference plus the segregation energy is the change in the activation energy of the flux that this defect carries, while it's dilute and in equilibrium with the perfect crystal. A strongly bound one soon fills its sites, and then gains less. Another defect may carry more.", "easiest_direction_less_the_perfect_crystal_eV": {"r²SCAN": -0.47, "PBEsol": -0.64, "RPBE": -0.44}, "agreement": "The methods agree on the sign. In r²SCAN, PBEsol and RPBE that flux has a lower activation energy along the boundary. They span 0.20 eV, or 31% of the largest."}, "log10_rates": {"about": "The common logarithm of (kT/h) exp(−E/kT), per second, with that migration barrier as E. The prefactor is assumed, and entropies and correlation are left out, so it may be off by a few powers of ten. It's for a defect that is already there.", "at_100_C": {"easiest direction": {"r²SCAN": -12.9, "PBEsol": -12.0, "RPBE": -10.6, "spread": 2.3}, "perfect crystal": {"r²SCAN": -7.0, "PBEsol": -8.2, "RPBE": -5.6, "spread": 2.6}}, "at_400_C": {"easiest direction": {"r²SCAN": -1.2, "PBEsol": -0.6, "RPBE": 0.1, "spread": 1.3}, "perfect crystal": {"r²SCAN": 2.1, "PBEsol": 1.5, "RPBE": 2.9, "spread": 1.4}}}}, "structures": {"of": "S in place of Si, with one Si vacancy, at the boundary, relaxed in r²SCAN", "cell_A": [[5.5689, 6.1081, 0.0], [-5.5689, 6.1081, 0.0], [0.0, 0.0, 25.0817]], "boundary_at_z_A": 12.54, "symbols": "Ni Ni Ni Ni Ni Ni Ni Ni Ni Ni Ni Ni Si Si Si Si Si Si Si Si Si Si Si Si Ni Ni Ni Ni Ni Ni Ni Ni Ni Ni Ni Ni Ni Ni Ni Ni Ni Ni Ni Ni Ni Ni Ni Ni Ni Ni Ni Ni Ni Ni Ni Ni Ni Ni Ni Ni Ni Ni Ni Ni Ni Ni Ni Ni Ni Ni Ni Ni Ni Ni Ni Ni Ni Ni Ni Ni Ni Ni Ni Ni Si Si Si Si Si Si Si Si Si Si Si Si Si Si Si Si Si Si Si Si Si Si Si Si Si Si Si Si Si Si Si Si Si Si Si Si Si Si Si Si Si Si Si Si Si Si Si Si Si Si Si Si Si Si Si Si Si Si S", "lowest_form_A": [[5.26, 5.53, 0.01], [3.11, 4.83, 1.3], [0.39, 1.62, 1.34], [3.17, 4.68, 23.75], [0.33, 1.78, 23.78], [2.47, 2.48, 25.08], [5.26, 11.64, 0.01], [3.11, 10.94, 1.3], [0.39, 7.73, 1.34], [3.17, 10.78, 23.75], [0.33, 7.89, 23.78], [2.47, 8.59, 25.08], [4.61, 3.31, 0.41], [3.81, 0.9, 0.97], [0.95, 5.47, 1.93], [3.74, 2.42, 23.15], [1.02, 3.96, 24.11], [1.82, 0.26, 24.67], [4.61, 9.42, 0.41], [3.81, 7.01, 0.97], [0.95, 11.58, 1.93], [3.74, 8.52, 23.15], [1.02, 10.06, 24.11], [1.82, 6.37, 24.67], [5.23, 3.76, 2.74], [2.46, 0.8, 2.87], [0.35, 5.94, 4.17], [3.14, 2.95, 4.21], [5.25, 1.98, 5.56], [2.46, 5.1, 5.59], [0.34, 4.1, 6.97], [3.15, 1.12, 7.0], [5.24, 0.15, 8.36], [2.48, 3.26, 8.41], [0.36, 2.3, 9.69], [3.15, 5.42, 9.79], [2.49, 1.46, 11.22], [5.26, 4.43, 11.18], [3.12, 3.66, 12.52], [0.32, 0.54, 12.54], [2.45, 1.12, 13.85], [5.07, 4.55, 13.91], [0.35, 2.29, 15.28], [3.07, 5.28, 15.4], [5.21, 0.14, 16.69], [2.43, 3.12, 16.72], [0.32, 4.1, 18.06], [3.11, 0.99, 18.12], [5.23, 2.0, 19.49], [2.44, 4.99, 19.53], [0.34, 5.98, 20.87], [3.12, 2.85, 20.91], [5.24, 3.84, 22.21], [2.44, 0.7, 22.34], [5.23, 9.87, 2.74], [2.46, 6.91, 2.87], [0.35, 12.04, 4.17], [3.14, 9.06, 4.21], [5.24, 8.09, 5.55], [2.46, 11.21, 5.58], [0.36, 10.23, 6.94], [3.14, 7.22, 7.02], [5.26, 6.26, 8.35], [2.45, 9.39, 8.43], [0.36, 8.41, 9.78], [3.16, 11.55, 9.82], [2.45, 7.56, 11.18], [5.25, 10.48, 11.21], [3.17, 9.72, 12.56], [0.3, 6.68, 12.51], [2.5, 7.34, 13.78], [5.21, 10.52, 13.86], [0.3, 8.44, 15.3], [3.11, 11.34, 15.33], [5.22, 6.24, 16.68], [2.43, 9.24, 16.71], [0.33, 10.21, 18.05], [3.11, 7.09, 18.1], [5.22, 8.11, 19.48], [2.44, 11.09, 19.53], [0.34, 12.08, 20.87], [3.12, 8.95, 20.91], [5.24, 9.95, 22.21], [2.44, 6.81, 22.34], [1.89, 3.08, 2.25], [4.67, 1.54, 3.28], [3.72, 5.18, 3.64], [0.95, 3.68, 4.66], [1.86, 1.25, 5.1], [4.65, 5.83, 6.08], [3.73, 3.39, 6.48], [0.96, 1.85, 7.46], [1.86, 5.52, 7.88], [4.68, 4.03, 8.88], [3.72, 1.54, 9.28], [0.94, 6.1, 10.3], [1.84, 3.74, 10.63], [3.74, 5.89, 12.13], [1.03, 2.71, 12.99], [1.73, 5.22, 13.47], [4.66, 0.6, 14.45], [3.67, 2.96, 14.76], [0.89, 4.53, 15.8], [1.86, 0.87, 16.15], [4.61, 2.4, 17.18], [3.7, 4.83, 17.61], [0.91, 0.27, 18.6], [1.85, 2.72, 18.99], [4.64, 4.26, 19.97], [3.71, 0.58, 20.42], [0.92, 2.1, 21.44], [1.88, 4.58, 21.8], [4.68, 0.02, 22.84], [1.89, 9.19, 2.24], [4.67, 7.65, 3.28], [3.73, 11.28, 3.64], [0.95, 9.78, 4.66], [1.86, 7.36, 5.11], [4.66, 11.92, 6.08], [3.71, 9.49, 6.49], [0.94, 7.98, 7.51], [1.88, 11.63, 7.89], [4.64, 10.13, 8.92], [3.72, 7.65, 9.27], [0.96, 12.25, 10.3], [1.87, 9.84, 10.76], [4.59, 8.28, 11.59], [3.7, 11.91, 12.21], [1.64, 11.09, 13.42], [4.6, 6.72, 14.48], [3.65, 9.07, 14.75], [0.88, 10.63, 15.76], [1.83, 7.03, 16.11], [4.61, 8.51, 17.18], [3.68, 10.95, 17.59], [0.91, 6.38, 18.59], [1.86, 8.82, 18.99], [4.64, 10.37, 19.98], [3.71, 6.7, 20.41], [0.92, 8.2, 21.44], [1.88, 10.68, 21.8], [4.68, 6.13, 22.84], [4.69, 2.3, 11.66]], "top_of_the_easiest_route_A": [[5.26, 5.53, 0.01], [3.11, 4.83, 1.3], [0.39, 1.62, 1.34], [3.17, 4.68, 23.75], [0.33, 1.78, 23.78], [2.47, 2.48, 25.08], [5.26, 11.64, 0.01], [3.11, 10.94, 1.3], [0.39, 7.73, 1.34], [3.17, 10.78, 23.75], [0.33, 7.89, 23.78], [2.47, 8.59, 25.08], [4.61, 3.31, 0.41], [3.81, 0.9, 0.97], [0.95, 5.47, 1.93], [3.74, 2.42, 23.15], [1.02, 3.96, 24.11], [1.82, 0.26, 24.67], [4.61, 9.42, 0.41], [3.81, 7.01, 0.97], [0.95, 11.58, 1.93], [3.74, 8.52, 23.15], [1.02, 10.06, 24.11], [1.82, 6.37, 24.67], [5.22, 3.77, 2.74], [2.45, 0.8, 2.87], [0.35, 5.94, 4.17], [3.12, 2.95, 4.22], [5.23, 1.98, 5.56], [2.45, 5.1, 5.59], [0.34, 4.1, 6.98], [3.13, 1.12, 6.98], [5.24, 0.13, 8.35], [2.45, 3.25, 8.43], [0.31, 2.26, 9.74], [3.13, 5.41, 9.86], [2.46, 1.45, 11.16], [5.25, 4.37, 11.25], [3.08, 3.68, 12.54], [0.35, 0.65, 12.38], [2.48, 1.34, 13.78], [5.09, 4.45, 13.88], [0.39, 2.3, 15.2], [3.09, 5.28, 15.28], [5.24, 0.14, 16.67], [2.46, 3.14, 16.76], [0.34, 4.11, 18.04], [3.14, 0.98, 18.14], [5.24, 1.99, 19.49], [2.44, 4.98, 19.51], [0.35, 5.98, 20.86], [3.12, 2.84, 20.91], [5.24, 3.84, 22.22], [2.44, 0.7, 22.34], [5.22, 9.88, 2.74], [2.45, 6.91, 2.87], [0.34, 12.04, 4.17], [3.13, 9.06, 4.21], [5.22, 8.09, 5.56], [2.45, 11.21, 5.58], [0.34, 10.22, 6.95], [3.12, 7.22, 7.02], [5.22, 6.26, 8.35], [2.44, 9.39, 8.43], [0.34, 8.4, 9.72], [3.14, 11.53, 9.83], [2.37, 7.54, 11.22], [5.2, 10.48, 11.26], [3.12, 9.68, 12.65], [0.24, 6.74, 12.5], [2.41, 7.38, 13.78], [5.15, 10.54, 13.87], [0.32, 8.34, 15.22], [3.08, 11.3, 15.32], [5.27, 6.25, 16.65], [2.45, 9.22, 16.76], [0.35, 10.22, 18.14], [3.13, 7.1, 18.08], [5.24, 8.1, 19.46], [2.46, 11.09, 19.52], [0.34, 12.08, 20.86], [3.14, 8.96, 20.91], [5.24, 9.95, 22.21], [2.44, 6.8, 22.34], [1.89, 3.08, 2.25], [4.66, 1.55, 3.28], [3.71, 5.18, 3.64], [0.94, 3.68, 4.67], [1.84, 1.25, 5.09], [4.64, 5.83, 6.08], [3.71, 3.39, 6.49], [0.93, 1.86, 7.48], [1.86, 5.51, 7.91], [4.65, 4.04, 8.9], [3.7, 1.51, 9.23], [0.89, 6.08, 10.3], [1.79, 3.75, 10.64], [3.8, 5.93, 12.36], [0.94, 2.81, 12.9], [1.68, 5.25, 13.47], [4.58, 0.56, 14.45], [3.66, 2.99, 14.81], [0.93, 4.51, 15.78], [1.89, 0.93, 16.21], [4.65, 2.39, 17.2], [3.73, 4.87, 17.57], [0.92, 0.27, 18.58], [1.86, 2.71, 19.0], [4.62, 4.26, 19.99], [3.73, 0.58, 20.42], [0.92, 2.1, 21.43], [1.88, 4.58, 21.79], [4.68, 0.02, 22.84], [1.89, 9.19, 2.25], [4.66, 7.65, 3.28], [3.72, 11.29, 3.64], [0.94, 9.78, 4.66], [1.86, 7.36, 5.11], [4.65, 11.92, 6.08], [3.7, 9.49, 6.5], [0.93, 7.97, 7.49], [1.86, 11.64, 7.89], [4.64, 10.11, 8.93], [3.67, 7.64, 9.3], [0.93, 12.2, 10.28], [1.87, 9.84, 10.73], [4.48, 8.27, 11.62], [3.53, 11.86, 12.3], [1.0, 9.02, 13.02], [6.74, 5.8, 14.18], [3.72, 8.97, 14.8], [0.76, 10.44, 15.91], [1.92, 7.0, 16.09], [4.67, 8.47, 17.11], [3.71, 10.95, 17.58], [0.93, 6.38, 18.57], [1.88, 8.8, 19.01], [4.66, 10.37, 19.96], [3.72, 6.7, 20.4], [0.94, 8.21, 21.44], [1.89, 10.68, 21.8], [4.68, 6.13, 22.83], [4.57, 2.25, 11.55]]}, "run_times": ["search for forms and paths on the learned potential PET-MAD (143 atoms): 3,864 s on 16 vCPUs (AMD EPYC).", "r²SCAN relaxations of forms, paths and saddles in the DFT code, 31 runs (95 to 143 atoms): 68 to 2,142 s each on 8 vCPUs (AMD EPYC, Intel Xeon).", "search for forms and paths on the learned potential PET-MAD, 14 runs (95 to 143 atoms): 2 to 643 s each on 8 vCPUs (AMD EPYC, Intel Xeon).", "r²SCAN single point, with a search for lower electronic states, in the DFT code, 8 runs (143 atoms): 589 to 1,443 s each on 16 vCPUs (AMD EPYC, Intel Xeon).", "PBEsol stresses of the perfect crystal, for its lattice, in the DFT code (8 atoms): 54 s on 16 vCPUs (AMD EPYC).", "PBEsol single point, with a search for lower electronic states, in the DFT code, 2 runs (143 atoms): 263 to 600 s each on 16 vCPUs (Intel Xeon).", "RPBE stresses of the perfect crystal, for its lattice, in the DFT code (8 atoms): 49 s on 16 vCPUs (AMD EPYC).", "RPBE single point, with a search for lower electronic states, in the DFT code, 2 runs (143 atoms): 309 to 403 s each on 16 vCPUs (AMD EPYC, Intel Xeon 6975P-C).", "r²SCAN single point, with a search for lower electronic states, in the DFT code (144 atoms): 32 s on one H200.", "PBEsol single point, with a search for lower electronic states, in the DFT code (144 atoms): 21 s on one H200.", "RPBE single point, with a search for lower electronic states, in the DFT code (144 atoms): 19 s on one H200.", "r²SCAN single point, with a search for lower electronic states, in the DFT code, 5 runs (95 to 96 atoms): 357 to 1,185 s each on 8 vCPUs (AMD EPYC, Intel Xeon).", "PBEsol single point, with a search for lower electronic states, in the DFT code, 3 runs (95 to 96 atoms): 172 to 658 s each on 8 vCPUs (AMD EPYC, Intel Xeon).", "RPBE single point, with a search for lower electronic states, in the DFT code, 3 runs (95 to 96 atoms): 156 to 217 s each on 8 vCPUs (AMD EPYC)."]}